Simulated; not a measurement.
{"property": "nucleation of a metal on a surface: a small cluster, flat against heaped", "metal": "Ag", "atoms": 3, "substrate": "bare GaAs(110)", "series": ["Ag clusters on bare GaAs(110), by the number of atoms", "Clusters of 3 atoms on bare GaAs(110), by the metal", "Clusters of 3 Ag atoms, by the substrate"], "slab": "The slab was cut from the bulk crystal, with 5 atomic layers and a bare, relaxed back. The lowest 2 are held. Its cell has 60 atoms.", "method": "Plane-wave PAW DFT, with a dipole correction, a 2×2 k-mesh shifted off Γ and 0.03 eV of Gaussian smearing, from which the energies are extrapolated to none. r²SCAN+rVV10 (cutoff 450 eV) chose the structures. PBEsol (420 eV) and rev-vdW-DF2 (420 eV) relaxed those again wherever they give a value, with no wider search. All are on r²SCAN+rVV10's lattice. In the DFT code each final energy had a search for lower electronic states with collinear spins, which doesn't try every magnetic order. There is no spin–orbit, zero-point or thermal term, and no vibrations were calculated. The free atom is in each method's lowest state, which needn't be the real atom's.", "search": "The learned potentials PET-MAD-S v1.6.0 and PET-OMat-S v1.0.0 (with D3) and a third one relaxed 370 random, grown and altered starts, and any that split or came within 4.3 Å of its periodic image was dropped. r²SCAN+rVV10 at 450 eV on a 1×1 k-mesh shifted off Γ began to relax 11 of their low structures, and went on with 4, of which 2 had the full settings. A potential also chose some of the relaxations' steps, but every structure here ends on DFT's own forces (at most 0.06 eV/Å, or 0.08 in the other relaxed methods).", "definitions": "A cluster is heaped if an atom sits on top of others, or stands over 1.2 Å above one and clearly further from the slab, so an upright one counts. Any other is called flat, and can be tilted, puckered or even three-dimensional. Either may be a saddle. One under which a bond of the slab has parted counts apart, as reacted. Reactions, alloying and defects weren't searched for. But for their difference, the energies are of the lower of flat and heaped, and a positive binding is a gain.", "known_errors": "This method missed our own marks against measurements. In r²SCAN+rVV10, dimers' binding on metals had a median error of 47% (0.09 eV; always guessing the measured median gives 34%), too strong in 6 of 14, with the right sign in 10 of 11 changes over 0.1 eV. Lone atoms' binding, nearly all on metals, had a median error of 26% (0.53 eV; always guessing the measured median gives 15%), too strong in 21 of 26, with the right sign in 48 of 62 changes over 0.1 eV. Whether the flat cluster of six is the lower gave the observed wetting in 50 of 59 pairs, and wrongly said 'wets' in 9 and 'does not wet' in 0, while guessing that metals alone are wetted gets 50. No nitride, silica or passivated face was among these. A search of twice the effort from another seed, on 25 random pairs of this sort, ended over 0.1 eV lower for 8 of 129 structures and as much higher for 1 (by at most 1.2 eV, or 11% of that one's binding against free atoms). It found 6 forms that the first hadn't, and missed 3. With a denser mesh (and a metal one layer thicker) or a wider sheet, the binding per atom of 12 clusters of four against free atoms moved by at most 0.09 eV (2%). Heaped less flat moved by at most 0.11 eV (10% of its mean size), but for one case whose new search missed the lowest heap, by 2.0 eV.", "doubts": ["Some of these results are doubtful; see the notes after them."], "energies_eV": {"heaped less flat, for the whole cluster (positive if flat is lower)": {"r²SCAN+rVV10": 1.2, "PBEsol": 1.27, "rev-vdW-DF2": 1.06}, "binding per atom, against lone adatoms": {"r²SCAN+rVV10": 0.44, "PBEsol": 0.46, "rev-vdW-DF2": 0.42}, "binding of the last atom, against a lone adatom": {"r²SCAN+rVV10": 0.39, "PBEsol": 0.48, "rev-vdW-DF2": 0.41}, "energy per atom over the bulk metal": {"r²SCAN+rVV10": 0.86, "PBEsol": 0.74, "rev-vdW-DF2": 0.73}, "binding per atom, against free atoms": {"r²SCAN+rVV10": 2.31, "PBEsol": 2.34, "rev-vdW-DF2": 2.04}}, "agreement_on_the_sign": {"heaped less flat, for the whole cluster (positive if flat is lower)": "all 3 methods agree", "binding per atom, against lone adatoms": "all 3 methods agree"}, "structures_in_r²SCAN+rVV10": {"surface_cell_ang": [[11.98, 0.0], [0.0, 11.3]], "flat": {"shape": "planar", "raised_atoms": 0, "distances_between_neighbours_ang": [2.75, 2.75], "each_atom's_nearest_in_the_slab_ang": ["Ga 2.57, As 2.61", "Ga 2.71, Ga 2.72, As 2.78, As 2.97", "Ga 2.57, As 2.61"], "heights_over_the_clean_slab's_highest_atom_but_H_ang": [0.98, 0.82, 0.97], "largest_move_of_a_slab_atom_but_H_ang": 0.52, "bader_charge_e": 0.13, "atoms'_Hirshfeld_moments_muB": [0.1, 0.1, 0.1], "moment_of_the_cell_muB": 1.0, "highest_filled_and_lowest_empty_level_on_the_mesh_from_the_vacuum_eV": [-4.75, -4.53], "binding_within_the_cluster_lifted_off_and_frozen_eV": 2.61, "binding_of_that_frozen_cluster_to_the_slab_eV": 4.33, "distance_to_its_periodic_image_ang": 6.7, "atoms_from_its_middle_ang": ["Ag -2.65 -0.23 0.06", "Ag 0.00 0.46 -0.10", "Ag 2.65 -0.23 0.05"], "nearest_slab_atoms_ang": ["Ga 2.02 1.95 -1.17", "Ga -2.02 1.94 -1.16", "As -3.96 -2.23 -0.98", "As 3.97 -2.23 -0.98", "As 0.00 -2.17 -1.00", "As 0.00 3.35 -0.82", "As 2.00 0.49 -3.19", "As -1.99 0.49 -3.19", "Ga 0.00 -0.94 -3.20"]}, "heaped": {"shape": "planar", "raised_atoms": 1, "distances_between_neighbours_ang": [2.61, 2.69, 2.72], "each_atom's_nearest_in_the_slab_ang": ["As 2.58, Ga 2.73", "Ga 4.56", "As 2.59, Ga 2.72"], "heights_over_the_clean_slab's_highest_atom_but_H_ang": [2.07, 3.74, 1.08], "largest_move_of_a_slab_atom_but_H_ang": 0.48, "bader_charge_e": 0.14, "atoms'_Hirshfeld_moments_muB": [0.1, 0.2, 0.1], "moment_of_the_cell_muB": 1.0, "highest_filled_and_lowest_empty_level_on_the_mesh_from_the_vacuum_eV": [-4.19, -3.76], "binding_within_the_cluster_lifted_off_and_frozen_eV": 2.86, "binding_of_that_frozen_cluster_to_the_slab_eV": 2.88, "distance_to_its_periodic_image_ang": 8.9, "atoms_from_its_middle_ang": ["Ag 0.20 1.48 -0.23", "Ag 0.08 -0.51 1.45", "Ag -0.27 -0.97 -1.22"], "nearest_slab_atoms_ang": ["As 0.88 2.73 -2.39", "As 0.81 -3.01 -2.39", "Ga -1.12 1.21 -2.60"]}}, "lone_adatom": {"binding_against_the_free_atom_eV": {"r²SCAN+rVV10": 1.87, "PBEsol": 1.88, "rev-vdW-DF2": 1.62}, "in_r²SCAN+rVV10": {"each_atom's_nearest_in_the_slab_ang": ["Ga 2.61, As 2.77, As 2.78"], "heights_over_the_clean_slab's_highest_atom_but_H_ang": [0.7], "largest_move_of_a_slab_atom_but_H_ang": 0.41, "bader_charge_e": 0.11, "atoms'_Hirshfeld_moments_muB": [0.3], "moment_of_the_cell_muB": 1.0, "highest_filled_and_lowest_empty_level_on_the_mesh_from_the_vacuum_eV": [-4.78, -4.2]}}, "free_atom's_unpaired_electrons": {"r²SCAN+rVV10": 1.0, "PBEsol": 1.0, "rev-vdW-DF2": 1.0, "HSE06+D3(BJ)": 1.0}, "bulk_metal_cohesive_energy_eV": {"r²SCAN+rVV10": 3.17, "PBEsol": 3.09, "rev-vdW-DF2": 2.77}, "clean_slab_in_r²SCAN+rVV10": {"band_edges_from_the_vacuum_on_a_2x2_mesh_through_Gamma_eV": [-5.17, -4.16]}, "other_runs": "Those of the lone adatom, the clean slab and the other references are in this pair's record of two atoms, and each smaller cluster's in its own.", "notes_on_the_results": {"doubts": ["The program questioned the state or energy of the flat cluster in r²SCAN+rVV10 (unconfirmed_state) and the flat cluster in rev-vdW-DF2 (unconfirmed_state)."]}, "run_times": ["relaxations with a learned potential, and not DFT, 4 runs (63 atoms): 1 to 6 s each on one shared H100.", "search for a cluster's structures on the learned potential PET-MAD-S v1.6.0 (63 atoms): 504 s on 8 vCPUs (AMD EPYC).", "search for a cluster's structures on the learned potential PET-OMat-S v1.0.0 (63 atoms): 166 s on 8 vCPUs (Intel Xeon).", "r²SCAN+rVV10 points of a first look at a cluster, in the DFT code, 5 runs (63 atoms): 105 to 469 s each on 8 vCPUs (AMD EPYC, AMD EPYC 9755, Intel Xeon).", "r²SCAN+rVV10 points of a first look at a cluster (first steps chosen on PET-OMat-S v1.0.0, corrected to them), in the DFT code, 3 runs (63 atoms): 143 to 247 s each on 8 vCPUs (AMD EPYC 9755).", "r²SCAN+rVV10 points of a first look at a cluster (first steps chosen on PET-MAD-S v1.6.0, corrected to them), in the DFT code, 3 runs (63 atoms): 140 to 420 s each on 8 vCPUs (AMD EPYC 9755, Intel Xeon).", "r²SCAN+rVV10 points that relax a cluster (first steps chosen on PET-OMat-S v1.0.0, corrected to them), in the DFT code (63 atoms): 2,233 s on 8 vCPUs (Intel Xeon).", "r²SCAN+rVV10 points that relax a cluster (first steps chosen on PET-MAD-S v1.6.0, corrected to them), in the DFT code (63 atoms): 768 s on 8 vCPUs (AMD EPYC 9755).", "r²SCAN+rVV10 points that relax a cluster, with the search for lower states, in the DFT code, 2 runs (63 atoms): 503 to 982 s each on 16 vCPUs (AMD EPYC, Intel Xeon).", "PBEsol points that relax a cluster, with the search for lower states, in the DFT code, 2 runs (63 atoms): 163 to 297 s each on 16 vCPUs (AMD EPYC).", "rev-vdW-DF2 points that relax a cluster, with the search for lower states, in the DFT code, 2 runs (63 atoms): 522 to 523 s each on 16 vCPUs (AMD EPYC, Intel Xeon).", "r²SCAN+rVV10 single points of a cluster lifted off its slab, with the search for lower states, in the DFT code, 2 runs (3 atoms): 49 to 207 s each on 8 vCPUs (AMD EPYC, Intel Xeon)."]}